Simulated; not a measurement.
{"formula": "Y4PdSn3", "space_group": "Pmm2", "property": "plasma frequency and Fermi velocity", "method": {"name": "r²SCAN", "program": "The DFT code and BoltzTraP2 26.3.1", "known_error": "In our tests on 28 metals, its plasma frequencies missed the measured ones by 13% in the median and were mostly too high, most of all in the magnets Fe and FeSn, at 1.7 and 2.6 times the measured."}, "notes": ["BoltzTraP2 interpolated the bands from 448 irreducible k-points. The sums over the Fermi surface are at 300 K, without spin–orbit coupling. The plasma frequency is Drude's, unscreened. All electrons are taken to have one mean free path λ, which isn't calculated. Correlations that make electrons heavier are left out."], "caution": "The crystal's structure or ground state is in some doubt; see the notes after the results.", "structure": {"cell": {"a": 4.367, "b": 4.308, "c": 11.271}, "sites": [["Y", "1a", 0, 0, 0], ["Y", "1b", 0, 0.5, 0.526], ["Y", "1c", 0.5, 0, 0.2922], ["Y", "1d", 0.5, 0.5, 0.7865], ["Pd", "1a", 0, 0, 0.7373], ["Sn", "1b", 0, 0.5, 0.2463], ["Sn", "1c", 0.5, 0, 0.5714], ["Sn", "1d", 0.5, 0.5, 0.0631]], "relaxed_in": "r²SCAN", "starting_structure": "a guess, made by putting other elements into a known structure and scaling its cell"}, "values": {"plasma_frequency_eV": 2.67, "rms_fermi_velocity_1e5_m_per_s": 3.46, "resistivity_times_mean_free_path_1e-16_ohm_m2": 26.1, "lowest_plasma_frequency_eV": 1.72, "highest_plasma_frequency_eV": 3.31, "resistivity_times_mean_free_path_along_best_axis_1e-16_ohm_m2": 20.0, "resistivity_times_mean_free_path_along_worst_axis_1e-16_ohm_m2": 52.1}, "ground_state": {"method": "r²SCAN", "program": "dft", "energy_above_hull_meV_per_atom": 84, "magnetic_order": "none"}, "notes_on_the_results": {"notes": ["The plasma frequency is 3.31 eV along a, 2.75 along b and 1.72 along c, with a root mean square of 2.67. On their own k-mesh, these sums have 0.60 states per eV and atom at the Fermi level.", "The resistivity times λ is 20.0 × 10⁻¹⁶ Ω m² along a, 21.8 along b and 52.1 along c, with a harmonic mean of 26.1.", "The remaining notes are on the crystal's structure and ground state.", "The crystal's relaxation moved far from the starting structure."]}, "run_times": {"this_property": ["r²SCAN single point with band energies (8 atoms, 200 k-points, bands at 72 k-points): 35 s on 4 vCPUs (AMD EPYC).", "r²SCAN single point with band energies, 4 runs (8 atoms, 200 k-points): from 14 s (bands at 180 k-points) to 29 s (bands at 320 k-points) on 16 vCPUs (AMD EPYC), summing to 89 s.", "BoltzTraP2, band interpolation and Boltzmann transport, 3 runs (8 atoms): from 2 s (7 bands, 72 irreducible k-points) to 4 s (8 bands, 448 irreducible k-points) on 4 vCPUs (AMD EPYC), summing to 9 s.", "Together these used 27 vCPU-minutes."]}}